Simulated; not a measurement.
{"series": "Competing phases: rock-salt MO with 1 Sr for M in 16 formula units, stress-free", "what_changes": "M", "about": "These values are gathered from the members' own records, and the series may have further members that aren't given here. A pair of members is compared in the methods that have both. The methods disagree on it if two put it in opposite orders, each by more than any stated margin, and it's otherwise too close to tell if one is within that margin. Signs are counted likewise. A percentage is null where the mean size is within the margin. Agreement between methods doesn't show that they're right.", "quantities": [{"quantity": "its energy over the compounds into which it could split, in meV per formula unit", "methods_and_checks": ["DFT in VASP at 0 K, in small ordered cells, from structures that the learned potential PET-MAD proposed. Each functional has its own relaxations, but for HSE06, which is on the r²SCAN+rVV10 structures. For such cells it has no check against measurements. A doped cell is one arrangement in one shape of cell, either of which can decide the sign of a change."], "members": [{"member": "Ca", "r²SCAN+rVV10": 17.9, "PBEsol": 16.7, "LDA": 18.4, "HSE06": 18.0}, {"member": "Mg", "r²SCAN+rVV10": 164.7, "PBEsol": 138.9, "LDA": 148.1, "HSE06": 157.7}], "agreement": {"margin": 1.5, "all methods": {"on_each_member's_sign": {"agree": 2, "disagree": 0}, "on_each_pair's_order": {"agree": 1, "disagree": 0}}, "PBEsol against r²SCAN+rVV10": {"on_each_member's_sign": {"agree": 2, "disagree": 0}, "on_each_pair's_order": {"agree": 1, "disagree": 0}, "mean_difference": -13.5, "mean_absolute_difference_as_percent_of_the_mean_size": 14.8, "mean_absolute_difference_in_changes_between_members_as_percent_of_their_mean_size": 16.8}, "LDA against r²SCAN+rVV10": {"on_each_member's_sign": {"agree": 2, "disagree": 0}, "on_each_pair's_order": {"agree": 1, "disagree": 0}, "mean_difference": -8.05, "mean_absolute_difference_as_percent_of_the_mean_size": 9.4, "mean_absolute_difference_in_changes_between_members_as_percent_of_their_mean_size": 11.6}, "HSE06 against r²SCAN+rVV10": {"on_each_member's_sign": {"agree": 2, "disagree": 0}, "on_each_pair's_order": {"agree": 1, "disagree": 0}, "mean_difference": -3.45, "mean_absolute_difference_as_percent_of_the_mean_size": 3.9, "mean_absolute_difference_in_changes_between_members_as_percent_of_their_mean_size": 4.8}}}]}